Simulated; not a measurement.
{"series": "Paramagnetic pairs with Ga on a site of Hf in Hf₀.₅Zr₀.₅O₂ in hafnia's polar orthorhombic form, with Hf and Zr in alternate (001) planes, at the charge 0", "what_changes": "its partner (a small v is a vacancy)", "about": "These values are gathered from the members' own records, and the series may have further members that aren't given here. A pair of members is compared in the methods that have both. The methods disagree on it if two put it in opposite orders, each by more than any stated margin, and it's otherwise too close to tell if one is within that margin. Signs are counted likewise. A percentage is null where the mean size is within the margin. Agreement between methods doesn't show that they're right.", "quantities": [{"quantity": "the principal hyperfine coupling of ¹⁷⁷Hf, for the shell and along the axis where it's largest in HSE06, in MHz", "methods_and_checks": ["These are calculated by DFT in VASP, in HSE06, a dielectric-dependent PBE0, r²SCAN and PBEsol, all at HSE06's static structure, with no spin–orbit coupling. Even in the hybrids, a small isotropic part can be off by tens of per cent or more for that reason, as each record's tests on radicals show. Each cell has one k-point. For the same spin density a coupling goes as 1/S. Against measured couplings, HSE06's median error in size was 7% for nuclei other than transition-metal guests' own, which passed our check, and 39% for those, which missed it: d³ and d⁵ ions were too small, and the d⁷ and d⁸ ions of Co, Ni and Cu too large."], "members": [{"member": "C_O, S = 1/2", "note": "on site 2 of O's 4 kinds (2 Hf and 1 Zr at a mean 2.11 Å in the crystal); a small coupling of Zr is rough; never the lowest charge", "HSE06": 24.6, "DD-PBE0": 25.3, "r²SCAN": 24.8, "PBEsol": 29.3}, {"member": "Si_Hf, S = 1/2", "note": "a small coupling of Zr is rough; perhaps not the lowest state", "HSE06": -8.37, "DD-PBE0": -8.42, "r²SCAN": -10.0, "PBEsol": -9.68}, {"member": "Ti_Hf, S = 1/2", "note": "a small coupling of Zr is rough; the PAW file's error in its metal's a is large; perhaps not the lowest state", "HSE06": -14.7, "DD-PBE0": -14.3, "r²SCAN": -15.9, "PBEsol": -13.7}, {"member": "W_Hf, S = 1/2", "note": "a small coupling of Zr is rough; the PAW file's error in its metal's a is large", "HSE06": 4.19, "DD-PBE0": 4.33, "r²SCAN": 4.24, "PBEsol": 4.92}, {"member": "v_O, S = 1/2", "note": "on site 2 of O's 4 kinds (2 Hf and 1 Zr at a mean 2.11 Å in the crystal); a small coupling of Zr is rough; never the lowest charge", "HSE06": 14.4, "DD-PBE0": 14.9, "r²SCAN": 12.7, "PBEsol": 18.8}], "agreement": {"margin": 1.0, "all methods": {"on_each_member's_sign": {"agree": 5, "disagree": 0}, "on_each_pair's_order": {"agree": 10, "disagree": 0}}, "DD-PBE0 against HSE06": {"on_each_member's_sign": {"agree": 5, "disagree": 0}, "on_each_pair's_order": {"agree": 10, "disagree": 0}, "mean_difference": 0.338, "mean_absolute_difference_as_percent_of_the_mean_size": 2.7, "mean_absolute_difference_in_changes_between_members_as_percent_of_their_mean_size": 1.8}, "r²SCAN against HSE06": {"on_each_member's_sign": {"agree": 5, "disagree": 0}, "on_each_pair's_order": {"agree": 10, "disagree": 0}, "mean_difference": -0.856, "mean_absolute_difference_as_percent_of_the_mean_size": 7.2, "mean_absolute_difference_in_changes_between_members_as_percent_of_their_mean_size": 5.4}, "PBEsol against HSE06": {"on_each_member's_sign": {"agree": 5, "disagree": 0}, "on_each_pair's_order": {"agree": 10, "disagree": 0}, "mean_difference": 1.9, "mean_absolute_difference_as_percent_of_the_mean_size": 18.3, "mean_absolute_difference_in_changes_between_members_as_percent_of_their_mean_size": 15.5}}}, {"quantity": "the principal hyperfine coupling of ¹⁷O, for the shell and along the axis where it's largest in HSE06, in MHz", "methods_and_checks": ["These are calculated by DFT in VASP, in HSE06, a dielectric-dependent PBE0, r²SCAN and PBEsol, all at HSE06's static structure, with no spin–orbit coupling. Even in the hybrids, a small isotropic part can be off by tens of per cent or more for that reason, as each record's tests on radicals show. Each cell has one k-point. For the same spin density a coupling goes as 1/S. Against measured couplings, HSE06's median error in size was 7% for nuclei other than transition-metal guests' own, which passed our check, and 39% for those, which missed it: d³ and d⁵ ions were too small, and the d⁷ and d⁸ ions of Co, Ni and Cu too large."], "members": [{"member": "C_O, S = 1/2", "note": "on site 2 of O's 4 kinds (2 Hf and 1 Zr at a mean 2.11 Å in the crystal); a small coupling of Zr is rough; never the lowest charge", "HSE06": -30.3, "DD-PBE0": -29.8, "r²SCAN": -40.0, "PBEsol": -25.6}, {"member": "Si_Hf, S = 1/2", "note": "a small coupling of Zr is rough; perhaps not the lowest state", "HSE06": -274.0, "DD-PBE0": -264.0, "r²SCAN": -303.0, "PBEsol": -215.0}, {"member": "Ti_Hf, S = 1/2", "note": "a small coupling of Zr is rough; the PAW file's error in its metal's a is large; perhaps not the lowest state", "HSE06": -226.0, "DD-PBE0": -219.0, "r²SCAN": -240.0, "PBEsol": -184.0}, {"member": "W_Hf, S = 1/2", "note": "a small coupling of Zr is rough; the PAW file's error in its metal's a is large", "HSE06": -18.0, "DD-PBE0": -17.7, "r²SCAN": -22.2, "PBEsol": -14.4}, {"member": "v_O, S = 1/2", "note": "on site 2 of O's 4 kinds (2 Hf and 1 Zr at a mean 2.11 Å in the crystal); a small coupling of Zr is rough; never the lowest charge", "HSE06": -102.0, "DD-PBE0": -101.0, "r²SCAN": -104.0, "PBEsol": -91.5}], "agreement": {"margin": 1.0, "all methods": {"on_each_member's_sign": {"agree": 5, "disagree": 0}, "on_each_pair's_order": {"agree": 10, "disagree": 0}}, "DD-PBE0 against HSE06": {"on_each_member's_sign": {"agree": 5, "disagree": 0}, "on_each_pair's_order": {"agree": 10, "disagree": 0}, "mean_difference": 3.76, "mean_absolute_difference_as_percent_of_the_mean_size": 2.9, "mean_absolute_difference_in_changes_between_members_as_percent_of_their_mean_size": 3.7}, "r²SCAN against HSE06": {"on_each_member's_sign": {"agree": 5, "disagree": 0}, "on_each_pair's_order": {"agree": 10, "disagree": 0}, "mean_difference": -11.8, "mean_absolute_difference_as_percent_of_the_mean_size": 9.1, "mean_absolute_difference_in_changes_between_members_as_percent_of_their_mean_size": 9.0}, "PBEsol against HSE06": {"on_each_member's_sign": {"agree": 5, "disagree": 0}, "on_each_pair's_order": {"agree": 10, "disagree": 0}, "mean_difference": 24.0, "mean_absolute_difference_as_percent_of_the_mean_size": 18.4, "mean_absolute_difference_in_changes_between_members_as_percent_of_their_mean_size": 20.9}}}, {"quantity": "the principal hyperfine coupling of ⁹¹Zr, for the shell and along the axis where it's largest in HSE06, in MHz", "methods_and_checks": ["These are calculated by DFT in VASP, in HSE06, a dielectric-dependent PBE0, r²SCAN and PBEsol, all at HSE06's static structure, with no spin–orbit coupling. Even in the hybrids, a small isotropic part can be off by tens of per cent or more for that reason, as each record's tests on radicals show. Each cell has one k-point. For the same spin density a coupling goes as 1/S. Against measured couplings, HSE06's median error in size was 7% for nuclei other than transition-metal guests' own, which passed our check, and 39% for those, which missed it: d³ and d⁵ ions were too small, and the d⁷ and d⁸ ions of Co, Ni and Cu too large."], "members": [{"member": "C_O, S = 1/2", "note": "on site 2 of O's 4 kinds (2 Hf and 1 Zr at a mean 2.11 Å in the crystal); a small coupling of Zr is rough; never the lowest charge", "HSE06": -18.6, "DD-PBE0": -17.9, "r²SCAN": -16.5, "PBEsol": -20.9}, {"member": "Si_Hf, S = 1/2", "note": "a small coupling of Zr is rough; perhaps not the lowest state", "HSE06": 4.38, "DD-PBE0": 4.52, "r²SCAN": 4.56, "PBEsol": 5.12}, {"member": "Ti_Hf, S = 1/2", "note": "a small coupling of Zr is rough; the PAW file's error in its metal's a is large; perhaps not the lowest state", "HSE06": 6.18, "DD-PBE0": 5.66, "r²SCAN": 5.47, "PBEsol": 4.69}, {"member": "W_Hf, S = 1/2", "note": "a small coupling of Zr is rough; the PAW file's error in its metal's a is large", "HSE06": -11.4, "DD-PBE0": -11.7, "r²SCAN": -10.7, "PBEsol": -13.4}, {"member": "v_O, S = 1/2", "note": "on site 2 of O's 4 kinds (2 Hf and 1 Zr at a mean 2.11 Å in the crystal); a small coupling of Zr is rough; never the lowest charge", "HSE06": -23.3, "DD-PBE0": -23.5, "PBEsol": -28.2}]}]}